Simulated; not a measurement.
{"formula": "AgAsO4", "space_group": "C2/c", "property": "infrared spectrum", "method": {"name": "r²SCAN, from the harmonic vibrations at Γ and the Born charges", "program": "dft", "known_error": "In our tests of r²SCAN on 200 measured infrared and Raman lines of 41 crystals, half of the frequencies were within 1.6% and nine in ten within 7%, soft ones worst, but no intensity was compared with a measurement."}, "notes": ["By symmetry, the optical modes are 7Ag + 8Bg, seen in Raman spectra alone; and 9Au + 9Bu, seen in infrared spectra alone.", "Only a few kinds of bond are examined in naming a mode's motion, so it may also stretch others.", "The lines are at their harmonic, transverse frequencies. Stability away from Γ wasn't calculated. Intensities are areas, averaged over directions and for a mole of the formula as it's written. A relative one has the largest as 100, and is null where symmetry forbids the line. Brackets give the direction of the field that is absorbed. Only the main shares of the kinetic energy are given.", "The remaining notes are on the crystal's structure and ground state.", "In our tests on oxides and fluorides of Cu or Ag that is beyond divalent, the gap in r²SCAN was typically 45 to 65% narrower than HSE06's, which may itself be too wide."], "caution": "Some of these results are doubtful; see the notes after them.", "values": {"infrared_active_lines": 18, "strongest_line_cm-1": 752, "its_intensity_km_per_mol": 1148, "total_intensity_km_per_mol": 4052, "highest_polar_longitudinal_frequency_cm-1": 867, "lines": [{"frequency_cm-1": 95, "symmetry": "Bu (⊥ b)", "relative_intensity": 0, "raman_active": false, "kinetic_energy": "Ag 76%, O 19%"}, {"frequency_cm-1": 116, "symmetry": "Ag", "relative_intensity": null, "raman_active": true, "kinetic_energy": "As 52%, O 48%", "motion": "shifts AsO₄ groups"}, {"frequency_cm-1": 118, "symmetry": "Au (∥ b)", "relative_intensity": 0, "raman_active": false, "kinetic_energy": "Ag 72%, O 16%"}, {"frequency_cm-1": 121, "symmetry": "Bg", "relative_intensity": null, "raman_active": true, "kinetic_energy": "O 62%, As 38%", "motion": "shifts AsO₄ groups"}, {"frequency_cm-1": 146, "symmetry": "Au (∥ b)", "relative_intensity": 0, "raman_active": false, "kinetic_energy": "Ag 76%, O 23%"}, {"frequency_cm-1": 178, "symmetry": "Bg", "relative_intensity": null, "raman_active": true, "kinetic_energy": "O 81%, As 19%", "motion": "turns AsO₄ groups"}, {"frequency_cm-1": 200, "symmetry": "Bu (⊥ b)", "relative_intensity": 2, "raman_active": false, "kinetic_energy": "O 77%", "motion": "turns AsO₄ groups"}, {"frequency_cm-1": 204, "symmetry": "Bg", "relative_intensity": null, "raman_active": true, "kinetic_energy": "As 61%, O 39%", "motion": "shifts AsO₄ groups"}, {"frequency_cm-1": 208, "symmetry": "Bu (⊥ b)", "relative_intensity": 1, "raman_active": false, "kinetic_energy": "O 85%", "motion": "turns AsO₄ groups"}, {"frequency_cm-1": 234, "symmetry": "Ag", "relative_intensity": null, "raman_active": true, "kinetic_energy": "O 86%", "motion": "bends AsO₄ groups"}, {"frequency_cm-1": 240, "symmetry": "Au (∥ b)", "relative_intensity": 5, "raman_active": false, "kinetic_energy": "O 57%, Ag 40%"}, {"frequency_cm-1": 270, "symmetry": "Bg", "relative_intensity": null, "raman_active": true, "kinetic_energy": "O 75%, As 25%", "motion": "turns AsO₄ groups"}, {"frequency_cm-1": 273, "symmetry": "Bu (⊥ b)", "relative_intensity": 3, "raman_active": false, "kinetic_energy": "Ag 43%, As 35%, O 22%"}, {"frequency_cm-1": 277, "symmetry": "Au (∥ b)", "relative_intensity": 2, "raman_active": false, "kinetic_energy": "O 85%, Ag 15%", "motion": "bends AsO₄ groups"}, {"frequency_cm-1": 286, "symmetry": "Au (∥ b)", "relative_intensity": 5, "raman_active": false, "kinetic_energy": "O 52%, As 34%", "motion": "bends AsO₄ groups"}, {"frequency_cm-1": 307, "symmetry": "Bu (⊥ b)", "relative_intensity": 7, "raman_active": false, "kinetic_energy": "As 39%, Ag 39%, O 22%"}, {"frequency_cm-1": 315, "symmetry": "Ag", "relative_intensity": null, "raman_active": true, "kinetic_energy": "O 85%, As 15%", "motion": "bends AsO₄ groups"}, {"frequency_cm-1": 420, "symmetry": "Ag", "relative_intensity": null, "raman_active": true, "kinetic_energy": "O 99%", "motion": "turns AsO₄ groups"}, {"frequency_cm-1": 493, "symmetry": "Bg", "relative_intensity": null, "raman_active": true, "kinetic_energy": "O 92%", "motion": "bends AsO₄ groups"}, {"frequency_cm-1": 500, "symmetry": "Ag", "relative_intensity": null, "raman_active": true, "kinetic_energy": "O 97%", "motion": "bends AsO₄ groups"}, {"frequency_cm-1": 506, "symmetry": "Au (∥ b)", "relative_intensity": 5, "raman_active": false, "kinetic_energy": "O 76%, Ag 24%", "motion": "stretches Ag–O"}, {"frequency_cm-1": 506, "symmetry": "Bg", "relative_intensity": null, "raman_active": true, "kinetic_energy": "O 88%", "motion": "bends AsO₄ groups"}, {"frequency_cm-1": 527, "symmetry": "Bu (⊥ b)", "relative_intensity": 23, "raman_active": false, "kinetic_energy": "O 78%, Ag 15%", "motion": "stretches Ag–O"}, {"frequency_cm-1": 570, "symmetry": "Au (∥ b)", "relative_intensity": 0, "raman_active": false, "kinetic_energy": "O 83%", "motion": "bends AsO₄ groups"}, {"frequency_cm-1": 572, "symmetry": "Bu (⊥ b)", "relative_intensity": 43, "raman_active": false, "kinetic_energy": "O 76%, Ag 15%", "motion": "bends AsO₄ groups"}, {"frequency_cm-1": 749, "symmetry": "Au (∥ b)", "relative_intensity": 69, "raman_active": false, "kinetic_energy": "O 85%", "motion": "stretches As–O antisymmetrically"}, {"frequency_cm-1": 752, "symmetry": "Bu (⊥ b)", "relative_intensity": 100, "raman_active": false, "kinetic_energy": "O 84%, As 16%", "motion": "stretches As–O antisymmetrically"}, {"frequency_cm-1": 770, "symmetry": "Ag", "relative_intensity": null, "raman_active": true, "kinetic_energy": "O 87%", "motion": "stretches As–O antisymmetrically"}, {"frequency_cm-1": 791, "symmetry": "Bu (⊥ b)", "relative_intensity": 83, "raman_active": false, "kinetic_energy": "O 85%", "motion": "stretches As–O antisymmetrically"}, {"frequency_cm-1": 794, "symmetry": "Bg", "relative_intensity": null, "raman_active": true, "kinetic_energy": "O 81%, As 19%", "motion": "stretches As–O antisymmetrically"}, {"frequency_cm-1": 801, "symmetry": "Ag", "relative_intensity": null, "raman_active": true, "kinetic_energy": "O 99%", "motion": "stretches As–O symmetrically"}, {"frequency_cm-1": 813, "symmetry": "Au (∥ b)", "relative_intensity": 2, "raman_active": false, "kinetic_energy": "O 98%", "motion": "stretches As–O symmetrically"}, {"frequency_cm-1": 838, "symmetry": "Bg", "relative_intensity": null, "raman_active": true, "kinetic_energy": "O 83%, As 17%", "motion": "stretches As–O antisymmetrically"}]}, "structure": {"cell": {"a": 8.076, "b": 5.848, "c": 7.663, "beta": 96.52}, "sites": [["Ag", "4c", 0.25, 0.25, 0], ["As", "4e", 0, 0.0721, 0.25], ["O", "8f", 0.0197, 0.2355, 0.0696], ["O", "8f", 0.1817, 0.0764, 0.7803]], "relaxed_in": "r²SCAN", "starting_structure": "a guess, made by putting other elements into another crystal's structure, and relaxing or resizing it with learned potentials"}, "ground_state": {"method": "r²SCAN", "program": "dft", "energy_above_hull_meV_per_atom": 75, "magnetic_order": "none"}, "notes_on_the_results": {"notes": ["The second strongest line, at 791 cm⁻¹, is 83% as strong as the strongest, so a small error could make them change places.", "The Born charges, as means over directions and each element's atoms, are 2.36 for Ag, 4.31 for As and −1.67 for O. A line's dipole needn't follow from the mean Born charges, since their principal values run from 0.90 to 3.47 for Ag and from −3.20 to −0.74 for O."]}, "run_times": {"this_property": ["r²SCAN DFPT Γ-point phonons, permittivity and Born charges with their ground state (12 atoms, 96 k-points, further k-points of its own for the field's response): 54 s on 16 vCPUs (Intel Xeon)."]}}